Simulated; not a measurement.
{"formula": "RaEuTe2", "space_group": "R-3m", "property": "magnetic ground state among collinear orders", "method": {"name": "r²SCAN+rVV10", "program": "dft", "known_error": "On compounds whose moments are Eu's in our tests, it told rightly whether a magnet has a net moment or is an antiferromagnet in 40 of 65, gave a net moment to 25 of the 51 antiferromagnets, and gave moments to all 6 that have no magnetic order."}, "notes": ["The moments are spins alone, and a site's is that within a sphere whose radius is about 0.4 of its atom's shortest bond.", "The values with spin–orbit coupling rest on a further run, with no atom moved and the spins started along c. All the others leave it out.", "The polarisation is averaged over about 0.1 eV.", "Nearly all the compounds of Ra from which the hull is built are copies of like elements' compounds, so a missing competing phase is likelier than usual.", "r²SCAN can make the volume of a compound of divalent Eu 5% too small."], "caution": "Some of these results are doubtful; see the notes after them.", "values": {"magnetic_order": "ferromagnetic", "kind_of_order_is_decided_in_this_method": false, "net_moment_μB_per_formula_unit": 7.0, "magnetisation_T": 0.5, "site_moments_μB": {"Eu": 6.91, "Te": -0.04}, "spin_polarisation_at_fermi_level_percent": 98, "whole_band_gap_of_the_insulating_spin_eV": 1.99, "with_spin_orbit": {"sizes_of_spin_moments_μB": {"Eu": 6.88}, "net_spin_moment_μB_per_formula_unit": 6.98}, "without_it_on_the_same_k_points": {"sizes_of_spin_moments_μB": {"Eu": 6.91}, "net_spin_moment_μB_per_formula_unit": 7.0}, "list_of_orders": [{"order": "parallel spins", "energy_meV_per_magnetic_atom": 0}, {"order": "spins opposed in none of the Eu–Eu pairs at 4.84 Å and all at 8.46 Å", "energy_meV_per_magnetic_atom": 1.1}, {"order": "spins opposed in 2/3 of the Eu–Eu pairs at 4.84 Å and 1/3 at 8.46 Å", "energy_meV_per_magnetic_atom": 5.5}, {"order": "spins opposed in 2/3 of the Eu–Eu pairs at 4.84 Å and 2/3 at 8.46 Å", "energy_meV_per_magnetic_atom": 5.5}]}, "structure": {"cell": {"a": 4.838, "c": 23.968}, "sites": [["Ra", "3a", 0, 0, 0], ["Eu", "3b", 0, 0, 0.5], ["Te", "6c", 0, 0, 0.2414]], "relaxed_in": "r²SCAN+rVV10", "starting_structure": "a guess, made by putting other elements into another crystal's structure, with its cell estimated from like compounds, by learned potentials and a fit to DFT's volumes"}, "ground_state": {"method": "r²SCAN+rVV10", "program": "dft", "energy_above_hull_meV_per_atom": 30}, "notes_on_the_results": {"notes": ["By their coarse meshes of k-points, the list's energies can be several meV off.", "The crystal's relaxation moved far from the starting structure.", "The magnetic order is undecided, since the lowest states are too close to rank with confidence. One of them has opposed spins and no net moment, and the values are for another.", "This is the lowest state found from ten collinear starts. The list's distances and energies, per Eu, are from rougher runs with fewer k-points, on the structure relaxed from parallel spins. With the two compared states relaxed and with the full k-points, the best other state lies 0.8 meV per Eu higher.", "It is a half-metal, with its gap in the minority spin. r²SCAN puts europium's filled 4f states too high, which often closes a gap, and then makes its magnetic order and spin polarisation unreliable. In that functional the crystal's electrons nearly fill whole bands, so the real one may well be a semiconductor.", "r²SCAN+rVV10 can choose the wrong magnetic order in a metal."]}}